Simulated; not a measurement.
{"property": "how strain changes a point defect's energies", "host": "monoclinic ZrO2", "formula": "ZrO2", "defect": "Ge on a site of Zr paired with Ge on a site of Zr", "symbol": "Ge_Zr–Ge_Zr", "method": "Plane-wave PAW DFT, in a supercell of 144 sites with one k-point away from Γ, Gaussian smearing of 0.01 eV and no symmetry, at 0 K and without vibrations, dispersion or spin–orbit coupling. Each charge starts from its own lowest site, structure and spin, which a search of many sites, rebonded shapes and random moves had found in r²SCAN and HSE06, without strain and with an older build. HSE06 relaxed the atoms to 0.005 eV/Å without strain, and to 0.01 at each strain of the series. DD-r²SCAN and r²SCAN each moved the atoms again, without strain. Each method has its own lattice and elastic constants, and its cutoff's middle is 510 eV in HSE06, 570 eV in DD-r²SCAN and 570 eV in r²SCAN. DD-r²SCAN is a dielectric-dependent global hybrid on r²SCAN, whose 20.6% of exact exchange is the inverse of r²SCAN's optical permittivity. Each relaxed cell was searched for lower electronic states, with an open shell's net spin held. A strained one starts from the unstrained structure and magnetic order, so another form may come lower under strain. Dipoles come from the stress less the perfect supercell's, averaged over the defect's own symmetry. Charged formation energies have Kumagai and Oba's correction, with r²SCAN's static permittivity and its slope in the strain. Their dipoles take the band edge's own slope, in place of the program's estimated offset.", "known_error": "Against measurements, and as a share of their mean size, HSE06 missed the volumes of 12 dopants in Si, Ge, GaAs and diamond by 20% on average, the pressure shifts of 16 levels in Si, Ge, GaAs and InP by 19%, and the traceless dipoles of 6 defects in Si and diamond by 26%, with every clear sign right. Most of those levels' shifts are largely the band's own. No other host was checked, and so no oxide or nitride.", "definitions": "Strain and stress are positive in tension. The conventional cell's a lies along x and its b in the plane of x and y, and tensors are listed as xx, yy, zz, yz, xz and xy. The elastic dipole is minus the formation energy's slope in the strain, with the atoms' chemical potentials fixed. The relaxation volume is that energy's slope in the pressure, where 1 Å³ is 6.24 meV/GPa. It's the crystal's change of volume at a fixed number of sites. An atom's listed neighbours are only its nearest, and may leave out bonds that are over about a tenth longer. A charged defect's values depend on where its electrons go, and have the Fermi level tied to the valence band's top unless they name the conduction band. Where a strain splits either edge, dipoles and slopes take its mean, while the series takes the highest valence state and the lowest conduction one. Under biaxial strain the crystal is a film on the named plane with a free face, and under uniaxial stress a bar along the named direction with free sides, both by linear elasticity. The values hold only for the printed form and its copies under the host's symmetry. Any form on an unlike site or along an unlike bond wasn't strained, though it can lie close in energy and have slopes of the other sign.", "notes": ["By the search it can also take the charge -4, at which it wasn't strained.", "All the methods share a supercell and k-point that needn't have the host's symmetry. Where an unpaired electron has nearly equal orbitals to choose from, that can pick one or turn the dipole."], "host_crystal": {"space_group": "P2_1/c", "a_b_c_Å": {"HSE06": [5.15, 5.197, 5.323], "DD-r²SCAN": [5.135, 5.199, 5.305], "r²SCAN": [5.153, 5.225, 5.33]}, "β_in_HSE06_degrees": 99.6, "volume_per_atom_Å3": {"HSE06": 11.71, "DD-r²SCAN": 11.65, "r²SCAN": 11.8}, "bulk_modulus_GPa": {"HSE06": 203, "DD-r²SCAN": 185, "r²SCAN": 176}, "elastic_constants_in_HSE06_GPa": {"C11": 344, "C12": 177, "C13": 107, "C15": 45, "C22": 393, "C23": 170, "C25": -6, "C33": 293, "C35": 1, "C44": 87, "C46": -10, "C55": 92, "C66": 130}, "band_gap_eV": {"HSE06": 5.3, "DD-r²SCAN": 6.02, "r²SCAN": 4.15}, "gap_under_pressure_meV_per_GPa": {"HSE06": -3.6, "DD-r²SCAN": 1.9, "r²SCAN": 0.8}, "dipole_to_add_per_unit_charge_for_the_conduction_band_in_HSE06_eV": [0.1, 3.7, -3.5, 0.0, -2.1, 0.0]}, "states": [{"charge": 1, "net_spin_μB": 1, "structure_in_HSE06": {"point_group_within_0.04_Å": "-1", "in_words": "One Ge has 5 O at 1.83 to 1.96 Å, and lies 0.30 Å from a site of Zr, which in the perfect crystal has 7 neighbours at a mean 2.15 Å. A second has the same distances. The host's other largest moves are O by 0.54 Å and O by 0.54 Å. The largest moments, in μB, are 0.46 on O and 0.46 on O.", "nearest_atoms_Å": ["Ge 1.10 0.25 1.74", "Ge -1.10 -0.25 -1.74", "O 1.91 1.59 0.80", "O -1.92 -1.59 -0.80", "O 0.35 -0.89 0.48", "O -0.36 0.89 -0.49", "O -2.59 0.86 -1.89", "O 2.58 -0.86 1.89", "O 1.67 0.86 3.40", "O -1.68 -0.86 -3.41", "O -0.48 1.24 2.32", "O 0.48 -1.24 -2.32"]}, "Bader_charges_and_volumes_in_HSE06": "Ge +2.57 e and 6.4 Å³; Ge +2.57 e and 6.4 Å³; the perfect host's O -1.36 e and 12.7 Å³; the perfect host's Zr +2.73 e and 9.8 Å³", "elastic_dipole_eV": {"HSE06": [-13.5, -21.3, 4.8, -2.1, 3.8, -5.7], "DD-r²SCAN": [-16.4, -26.3, 2.1, -1.6, 4.6, -6.3], "r²SCAN": [-14.5, -24.2, 2.6, -1.7, 4.6, -6.3]}, "relaxation_volume_Å3": {"HSE06": -5.2, "DD-r²SCAN": -6.4, "r²SCAN": -6.0}, "relaxation_volume_with_the_Fermi_level_at_the_conduction_band_Å3": {"HSE06": -5.8, "DD-r²SCAN": -6.1, "r²SCAN": -5.8}, "slopes_of_the_formation_energy": {"meV_per_%_of_biaxial_strain": {"(0 0 1)": {"HSE06": 409, "DD-r²SCAN": 465, "r²SCAN": 430}}, "meV_per_%_of_strain_under_uniaxial_stress": {"[1 0 0]": {"HSE06": 75, "DD-r²SCAN": 74, "r²SCAN": 68}}}}, {"charge": 0, "net_spin_μB": 0, "structure_in_HSE06": {"point_group_within_0.1_Å": "1", "in_words": "One Ge has 5 O at 1.85 to 1.96 Å, and lies 0.22 Å from a site of Zr, which in the perfect crystal has 7 neighbours at a mean 2.15 Å. One Ge has 5 O at 1.81 to 1.93 Å, and lies 0.22 Å from a site of Zr, which in the perfect crystal has 7 neighbours at a mean 2.15 Å. The host's other largest moves are O by 0.52 Å, O by 0.45 Å, O by 0.42 Å and O by 0.38 Å.", "nearest_atoms_Å": ["Ge -0.25 1.53 1.35", "Ge 0.25 -1.53 -1.35", "O -1.12 2.88 2.19", "O -1.69 0.41 1.11", "O -0.66 -2.87 -0.46", "O 1.10 -0.48 -0.07", "O -1.24 -0.42 -1.54", "O 0.62 0.35 2.54", "O -0.37 -2.17 -3.04", "O 1.33 2.39 0.64", "O -0.84 2.16 -0.38", "O 1.79 -2.54 -2.00", "O 1.24 2.79 3.32", "O 1.71 -2.84 0.72"]}, "Bader_charges_and_volumes_in_HSE06": "Ge +2.55 e and 6.6 Å³; Ge +2.53 e and 6.9 Å³", "elastic_dipole_eV": {"HSE06": [-11.9, -17.3, 1.7, 0.3, 2.3, -1.2], "DD-r²SCAN": [-12.3, -20.4, 2.7, 0.7, 2.1, -1.5], "r²SCAN": [-10.6, -18.5, 2.8, 0.7, 2.2, -1.5]}, "relaxation_volume_Å3": {"HSE06": -5.3, "DD-r²SCAN": -3.9, "r²SCAN": -3.6}, "slopes_of_the_formation_energy": {"meV_per_%_of_biaxial_strain": {"(0 0 1)": {"HSE06": 318, "DD-r²SCAN": 361, "r²SCAN": 327}}, "meV_per_%_of_strain_under_uniaxial_stress": {"[1 0 0]": {"HSE06": 64, "DD-r²SCAN": 45, "r²SCAN": 41}}}}, {"charge": -2, "net_spin_μB": 0, "structure_in_HSE06": {"point_group_within_0.1_Å": "1", "in_words": "One Ge has 5 O at 1.85 to 1.97 Å, and lies 0.20 Å from a site of Zr, which in the perfect crystal has 7 neighbours at a mean 2.15 Å. One Ge has 3 O at 1.93 to 2.02 Å, and lies 0.28 Å from a site of Zr, which in the perfect crystal has 7 neighbours at a mean 2.15 Å. The host's other largest moves are O by 0.55 Å and O by 0.45 Å.", "nearest_atoms_Å": ["Ge -0.29 1.52 1.34", "Ge 0.29 -1.52 -1.34", "O 1.17 -0.53 -0.06", "O -0.62 -2.89 -0.47", "O -1.22 -0.42 -1.50", "O -0.34 -2.15 -3.03", "O -1.89 0.47 1.13", "O -1.23 3.01 2.19", "O 1.83 -2.55 -2.01", "O -0.83 2.23 -0.46", "O 1.74 -2.86 0.74"]}, "Bader_charges_and_volumes_in_HSE06": "Ge +2.55 e and 6.6 Å³; Ge +1.44 e and 13.3 Å³", "elastic_dipole_eV": {"HSE06": [6.7, -1.9, 4.9, -3.5, 1.8, -5.2], "DD-r²SCAN": [8.0, -3.9, 8.7, -3.3, 1.5, -5.7], "r²SCAN": [7.8, -3.6, 8.0, -2.9, 1.7, -5.5]}, "relaxation_volume_Å3": {"HSE06": 3.5, "DD-r²SCAN": 6.8, "r²SCAN": 6.6}, "relaxation_volume_with_the_Fermi_level_at_the_conduction_band_Å3": {"HSE06": 4.6, "DD-r²SCAN": 6.2, "r²SCAN": 6.3}, "slopes_of_the_formation_energy": {"meV_per_%_of_biaxial_strain": {"(0 0 1)": {"HSE06": 7, "DD-r²SCAN": 53, "r²SCAN": 45}}, "meV_per_%_of_strain_under_uniaxial_stress": {"[1 0 0]": {"HSE06": -59, "DD-r²SCAN": -86, "r²SCAN": -80}}}}], "levels": [{"transition": "(+1/0)", "notes": ["These charges' lowest forms are different centres, on unlike sites, along unlike axes or with their parts exchanged. So this level and its shifts hold only if the defect can move from one to the other."], "above_the_valence_band_eV": {"HSE06": 0.79, "DD-r²SCAN": 1.17, "r²SCAN": 0.19}, "growth_of_its_distance_from_the_valence_band_meV_per_GPa": {"HSE06": 0, "DD-r²SCAN": 15, "r²SCAN": 15}, "growth_of_its_distance_from_the_conduction_band_meV_per_GPa": {"HSE06": -4, "DD-r²SCAN": -13, "r²SCAN": -14}}, {"transition": "(0/-2)", "above_the_valence_band_eV": {"HSE06": 3.79, "DD-r²SCAN": 4.27, "r²SCAN": 3.0}, "growth_of_its_distance_from_the_valence_band_meV_per_GPa": {"HSE06": 27, "DD-r²SCAN": 34, "r²SCAN": 32}, "growth_of_its_distance_from_the_conduction_band_meV_per_GPa": {"HSE06": -31, "DD-r²SCAN": -32, "r²SCAN": -31}}], "agreement_of_the_methods": "Each of the defect's volumes and slopes has 3 methods. Of the 15 that aren't close to zero, they differ on the sign of 1 (the shift of (+1/0) from the valence band), and their range is a median 27% of the largest size. They differ on the order of the charges' volumes.", "series_in_HSE06": {"hydrostatic_pressure": {"volume_change_%": [-1.5, 0.0, 1.5], "pressure_GPa": [2.91, 0.0, -3.05], "band_gap_eV": [5.294, 5.296, 5.311], "charge_+1": {"change_in_formation_energy_meV": [-130, 0, 66], "the_same_at_the_conduction_band_meV": [-132, 0, 81], "mean_distance_from_Ge_to_its_5_nearest_O_Å": [1.878, 1.871, 1.87]}, "charge_0": {"change_in_formation_energy_meV": [-97, 0, 92], "mean_distance_from_Ge_to_its_5_nearest_O_Å": [1.884, 1.883, 1.885]}, "charge_-2": {"change_in_formation_energy_meV": [85, 0, -59], "mean_distance_from_Ge_to_its_5_nearest_O_Å": [1.894, 1.892, 1.891], "mean_distance_from_Ge_to_its_3_nearest_O_Å": [1.967, 1.967, 1.969]}, "(+1/0)_between_different_centres_above_the_valence_band_eV": [0.823, 0.789, 0.815], "(0/-2)_above_the_valence_band_eV": [3.884, 3.793, 3.717]}, "biaxial_strain_on_(0 0 1)": {"strain_%": [-2.0, -1.0, 0.0, 1.0, 2.0], "stress_GPa": [-8.19, -4.09, 0.0, 3.97, 7.74], "volume_change_per_unit_strain": 1.05, "band_gap_eV": [5.553, 5.396, 5.296, 5.226, 5.17], "rise_of_the_valence_top_beyond_its_mean_slope_meV": [-42, -12, 0, -10, -36], "charge_+1": {"change_in_formation_energy_meV": [-1000, -465, 0, 353, 592], "the_same_at_the_conduction_band_meV": [-744, -365, 0, 283, 466], "mean_distance_from_Ge_to_its_5_nearest_O_Å": [1.869, 1.873, 1.871, 1.872, 1.875]}, "charge_0": {"change_in_formation_energy_meV": [-780, -357, 0, 274, 463], "mean_distance_from_Ge_to_its_5_nearest_O_Å": [1.875, 1.881, 1.883, 1.887, 1.89]}, "charge_-2": {"change_in_formation_energy_meV": [-42, -13, 0, -8, -50], "mean_distance_from_Ge_to_its_5_nearest_O_Å": [1.883, 1.889, 1.892, 1.893, 1.896], "mean_distance_from_Ge_to_its_3_nearest_O_Å": [1.955, 1.961, 1.967, 1.972, 1.975]}, "(+1/0)_between_different_centres_above_the_valence_band_eV": [1.01, 0.897, 0.789, 0.71, 0.66], "(0/-2)_above_the_valence_band_eV": [4.162, 3.965, 3.793, 3.652, 3.537]}, "uniaxial_stress_along_[1 0 0]": {"strain_%": [-1.0, 0.0, 1.0], "stress_GPa": [-2.3, 0.0, 2.43], "volume_change_per_unit_strain": 0.47, "band_gap_eV": [5.296, 5.296, 5.285], "charge_+1": {"change_in_formation_energy_meV": [-77, 0, 69], "the_same_at_the_conduction_band_meV": [-77, 0, 58], "mean_distance_from_Ge_to_its_5_nearest_O_Å": [1.872, 1.871, 1.87]}, "charge_0": {"change_in_formation_energy_meV": [-61, 0, 65], "mean_distance_from_Ge_to_its_5_nearest_O_Å": [1.883, 1.883, 1.885]}, "charge_-2": {"change_in_formation_energy_meV": [59, 0, -58], "mean_distance_from_Ge_to_its_5_nearest_O_Å": [1.891, 1.892, 1.894], "mean_distance_from_Ge_to_its_3_nearest_O_Å": [1.969, 1.967, 1.965]}, "(+1/0)_between_different_centres_above_the_valence_band_eV": [0.806, 0.789, 0.786], "(0/-2)_above_the_valence_band_eV": [3.853, 3.793, 3.731]}}, "run_times": ["HSE06 relaxation and search for lower states of the perfect supercell, in the DFT code (144 atoms): 37 s on one H200.", "HSE06 relaxation and search for lower states, in the DFT code, 3 runs (144 atoms): 33 to 41 s each on one H100.", "HSE06 relaxations and searches for lower states under strain of the perfect supercell, in the DFT code, 2 runs (144 atoms): 54 to 107 s each on one H100.", "HSE06 relaxations and searches for lower states under strain of the perfect supercell, in the DFT code (144 atoms): 51 s on one H200.", "HSE06 relaxations and searches for lower states under strain, in the DFT code, 3 runs (144 atoms): 215 to 236 s each on one H100.", "DD-r²SCAN relaxation and search for lower states of the perfect supercell, in the DFT code (144 atoms): 49 s on one H200.", "DD-r²SCAN relaxation and search for lower states, in the DFT code, 3 runs (144 atoms): 43 to 46 s each on one H100.", "r²SCAN relaxation and search for lower states of the perfect supercell, in the DFT code (144 atoms): 147 s on 8 vCPUs (AMD EPYC).", "r²SCAN relaxation and search for lower states, in the DFT code, 3 runs (144 atoms): 282 to 415 s each on 8 vCPUs (AMD EPYC 9755)."]}